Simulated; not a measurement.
{"material": "P-42₁m AgYTe₂(100) on Pnma LaYO₃(100)", "family": "junctions of semiconductors and insulators", "design": {"substrate": "LaYO3", "film": "AgYTe2", "fit": 1}, "method": "One abrupt interface between two stoichiometric slabs in vacuum, at 0 K, with the film strained to the substrate. Indices are on the axes of each space group's standard setting. Each crystal was relaxed beforehand in r²SCAN+rVV10 in VASP. The learned potential PET-MAD ranked its faces and endings, and with D3 chose the arrangement, and but for magnetic metals and some other magnets set the film's thinning and inner displacements and each slab's far face, which DFT holds as they are. r²SCAN+rVV10 in our DFT code (PAW, 480 eV, dipole correction) relaxed up to 6 Å on each side of the interface, and the same atoms of each slab alone, for up to three pairs of endings. The values are those of the pair with the highest work of separation less the cost of its two cuts, which is the potential's less what the bare slabs gain in DFT. Band edges are those of the unstrained bulk crystals in HSE06, plus any spin–orbit shift from r²SCAN in VASP, lined up by the atoms' potentials in each slab's middle, and followed to the interface along any field there.", "check_against_measurements": {"summary": "The valence offsets were compared with published measurements on 103 pairs, whatever face was measured, and the conduction offsets on 40, many of them derived from measured gaps. They were 0.91 and 0.93 eV off (root mean square). Half of the valence offsets were within 0.38 eV, but 19 missed by over 1 eV, and the worst by 3.9 eV. Sorted afterwards, those with a face that is said to be made neutral by a partly filled plane, or with a warning of a field, did no better than predicting no change, and those with a gap of over 6 eV were about 1.2 eV off. The work and the dipole are unchecked. About a fifth of the library was added after this comparison: most of its magnets, ordered alloys and semimetals, every crystal of over 24 atoms, and those with Pr, Nd or a noble gas.", "properties": {"valence offset": {"bar": "missed, with a mean error in a change of 0.92 eV, against a bar of 0.35 and 1.76 for predicting no change", "least_change_taken_as_resolved": "0.95 eV"}, "conduction offset": {"bar": "missed, with a mean error in a change of 0.70 eV, against a bar of 0.35 and 1.42 for predicting no change", "least_change_taken_as_resolved": "0.95 eV"}}}, "warnings": ["Nothing tests how far the two crystals would react in time, or whether this interface could be grown. Other faces, endings or oxygen contents can give very different values."], "caution": "Some of these results are doubtful; see the notes after them.", "substrate": {"formula": "LaYO3", "space_group": "Pnma", "lattice_lengths_A": [6.075, 8.487, 5.868], "face": "(100)", "cells_in_the_ending": 1, "outer_planes_before_relaxing": "O₂, LaO at 0.8 Å, Y₂ at 1.2 Å, LaO at 1.5 Å", "on_the_relaxed_bare_face": "each element's outermost atom lies at a depth of 0.0 Å for O, 0.6 Å for La and 0.8 Å for Y", "hse06_gap_eV": 6.36, "r2scan_rvv10_gap_without_spin_orbit_coupling_eV": 4.99, "spin_orbit_coupling_included": true, "bare_ionisation_energy_eV": 6.52, "bare_electron_affinity_eV": 0.17}, "film": {"formula": "AgYTe2", "space_group": "P-42_1m", "lattice_lengths_A": [7.124, 7.124, 4.634], "face": "(100)", "cells_in_the_ending": 1, "outer_planes_before_relaxing": "Te, AgY at 1.4 Å, Te at 2.9 Å", "on_the_relaxed_bare_face": "each element's outermost atom lies at a depth of 0.0 Å for Te, 1.6 Å for Y and 2.1 Å for Ag", "note": "The lattice lengths are the unstrained crystal's, and the bare levels the strained film's.", "hse06_gap_eV": 1.44, "r2scan_rvv10_gap_without_spin_orbit_coupling_eV": 1.08, "spin_orbit_coupling_included": true, "bare_ionisation_energy_eV": 5.81, "bare_electron_affinity_eV": 4.37}, "fit": "3 cells of AgYTe₂(100) on 2 of LaYO₃(100), with [01-1] along [010], in 99.6 Å² and 204 atoms; the film is strained by +4.3% and −3.6% in the plane and +0.1% along its normal", "values": {"valence_offset_eV": 2.17, "conduction_offset_eV": -2.75, "work_of_separation_J_per_m2": 0.77, "shortest_distance_across_A": 2.03, "interface_dipole_eV": 1.45, "alignment": "straddling (type I), with the lower conduction edge in AgYTe₂ and the higher valence edge in AgYTe₂"}, "standard_errors": {}, "definitions": {"valence_offset_eV": "The film's valence edge less the substrate's.", "conduction_offset_eV": "The film's conduction edge less the substrate's.", "work_of_separation_J_per_m2": "The energy to part the interface into two relaxed slabs, with the film still strained.", "shortest_distance_across_A": "The shortest distance between an atom of the substrate and one of the film.", "interface_dipole_eV": "How far joining raises the film's levels against the substrate's, from where a common vacuum level puts them."}, "search": ["the learned potential PET-MAD, with D3's dispersion, relaxed 32 placings, and has a work of separation of 0.85 J/m² for this one", "LaYO₃ ends, before relaxing and in one cell of its face, in O₂, LaO at 0.8 Å, Y₂ at 1.2 Å, LaO at 1.5 Å", "AgYTe₂ ends, before relaxing and in one cell of its face, in Te, AgY at 1.4 Å, Te at 2.9 Å"], "other_endings": [], "bonding": "shortest distance across 2.03 Å (Y–O, the film's atom first); contacts within 1.17 times their covalent radii and 0.7 Å of both atoms' shortest: Y–O 2.0 per nm² at 2.03–2.15 Å, Te–Y 4.0 per nm² at 3.22–3.43 Å, Te–La 4.0 per nm² at 3.40–3.80 Å", "structure": {"cell_A": [[0.0, 8.487, 0.0], [-11.735, 0.0, 0.0], [0.0, 0.0, 56.0]], "symbols": "O O O La Y Y La O O O O O O La Y Y La O O O O O O La Y Y La O O O O O O La Y Y La O O O O O O La Y Y La O O O O O O La Y Y La O O O O O O La Y Y La O O O O O O La Y Y La O O O O O O La Y Y La O O O O O O La Y Y La O O O O O O La Y Y La O O O O O O La Y Y La O O O Te Ag Y Te Te Ag Y Te Te Ag Y Te Te Ag Y Te Te Ag Y Te Te Ag Y Te Te Ag Y Te Te Ag Y Te Te Ag Y Te Te Ag Y Te Te Ag Y Te Te Ag Y Te Te Ag Y Te Te Ag Y Te Te Ag Y Te Te Ag Y Te Te Ag Y Te Te Ag Y Te Te Ag Y Te Te Ag Y Te Te Ag Y Te", "substrate_atoms": 120, "positions_from_the_learned_potential_A": [[-0.75, 4.11, 6.58], [-0.75, 0.13, 6.58], [-3.59, 2.12, 7.04], [-5.92, 6.36, 7.23], [-2.77, 0.1, 7.44], [-2.77, 4.14, 7.44], [-11.67, 2.12, 7.53], [-2.29, 6.36, 7.65], [-4.6, 4.88, 8.6], [-4.6, 7.86, 8.6], [-1.86, 3.69, 9.31], [-1.86, 0.55, 9.31], [-5.1, 2.12, 9.99], [-3.07, 6.37, 10.07], [-5.84, 0.01, 10.39], [-5.84, 4.23, 10.39], [-2.85, 2.12, 10.75], [-0.72, 6.37, 10.69], [-4.06, 4.83, 11.6], [-4.06, 7.9, 11.6], [-1.13, 3.66, 12.28], [-1.13, 0.59, 12.28], [-3.7, 2.12, 13.09], [-5.77, 6.37, 13.15], [-2.93, 0.0, 13.46], [-2.93, 4.24, 13.46], [-0.09, 2.12, 13.76], [-2.17, 6.37, 13.82], [-4.74, 4.83, 14.63], [-4.74, 7.9, 14.63], [-1.81, 3.66, 15.32], [-1.81, 0.59, 15.32], [-5.1, 2.12, 16.13], [-3.03, 6.37, 16.19], [-5.87, 0.0, 16.49], [-5.87, 4.24, 16.49], [-2.84, 2.12, 16.8], [-0.76, 6.37, 16.86], [-4.06, 4.83, 17.67], [-4.06, 7.9, 17.67], [-1.13, 3.66, 18.35], [-1.13, 0.59, 18.35], [-3.55, 2.14, 19.15], [-5.78, 6.32, 19.23], [-2.87, 0.0, 19.59], [-2.88, 4.27, 19.52], [-0.11, 2.18, 19.83], [-2.11, 6.38, 19.98], [-4.68, 4.83, 20.7], [-4.64, 7.78, 20.73], [-1.76, 3.85, 21.48], [-1.73, 0.63, 21.45], [-4.84, 2.01, 22.01], [-3.0, 6.2, 22.31], [-5.67, 8.45, 22.48], [-5.75, 4.24, 22.53], [-2.81, 2.32, 22.85], [-0.69, 6.27, 23.43], [-3.74, 4.43, 23.44], [-4.05, 7.87, 23.89], [-6.62, 4.11, 6.58], [-6.62, 0.13, 6.58], [-9.45, 2.12, 7.04], [-0.05, 6.36, 7.23], [-8.63, 0.1, 7.44], [-8.63, 4.14, 7.44], [-5.81, 2.12, 7.53], [-8.16, 6.36, 7.65], [-10.47, 4.88, 8.6], [-10.47, 7.86, 8.6], [-7.73, 3.69, 9.31], [-7.73, 0.55, 9.31], [-10.96, 2.12, 9.99], [-8.94, 6.37, 10.07], [-11.71, 0.01, 10.39], [-11.7, 4.23, 10.39], [-8.71, 2.12, 10.75], [-6.59, 6.37, 10.69], [-9.93, 4.83, 11.6], [-9.93, 7.9, 11.6], [-6.99, 3.66, 12.28], [-6.99, 0.59, 12.28], [-9.56, 2.12, 13.09], [-11.64, 6.37, 13.15], [-8.8, 0.0, 13.46], [-8.8, 4.24, 13.46], [-5.96, 2.12, 13.76], [-8.04, 6.37, 13.82], [-10.61, 4.83, 14.63], [-10.61, 7.9, 14.63], [-7.68, 3.66, 15.32], [-7.68, 0.59, 15.32], [-10.97, 2.12, 16.13], [-8.89, 6.37, 16.19], [0.0, 0.0, 16.49], [0.0, 4.24, 16.49], [-8.71, 2.12, 16.8], [-6.63, 6.37, 16.86], [-9.93, 4.83, 17.67], [-9.93, 7.9, 17.67], [-6.99, 3.66, 18.35], [-6.99, 0.59, 18.35], [-9.51, 2.07, 19.38], [-11.62, 6.37, 19.14], [-8.78, 8.43, 19.54], [-8.8, 4.24, 19.76], [-5.87, 2.13, 19.74], [-8.02, 6.34, 19.95], [-11.04, 4.52, 20.25], [-10.58, 7.77, 20.86], [-7.24, 3.28, 21.2], [-7.61, 0.39, 21.48], [-11.16, 2.21, 22.29], [-8.62, 6.69, 22.49], [-11.65, 0.02, 22.64], [-11.46, 4.4, 22.36], [-8.83, 2.1, 22.6], [-6.41, 6.33, 22.8], [-9.3, 4.51, 22.1], [-9.65, 0.06, 23.56], [-3.23, 5.81, 49.42], [-0.6, 1.81, 47.34], [-0.69, 5.16, 47.86], [-1.71, 7.9, 46.49], [-1.81, 3.72, 45.55], [-11.25, 4.67, 44.19], [-4.65, 3.97, 44.18], [-11.26, 7.12, 42.8], [-3.19, 5.55, 42.07], [-1.56, 1.78, 40.64], [-0.41, 5.21, 40.65], [-1.62, 7.78, 39.23], [-1.86, 3.69, 38.5], [-11.32, 4.63, 37.07], [-4.64, 4.03, 37.08], [-11.26, 7.12, 35.66], [-3.19, 5.55, 34.93], [-1.56, 1.78, 33.51], [-0.41, 5.21, 33.51], [-1.62, 7.78, 32.1], [-1.86, 3.69, 31.37], [-11.35, 4.82, 30.1], [-4.54, 4.01, 29.98], [-11.34, 7.13, 28.49], [-3.21, 5.7, 27.35], [-2.06, 3.08, 27.02], [-0.56, 6.22, 25.59], [-1.29, 0.73, 25.42], [-7.15, 0.15, 49.42], [-4.51, 4.64, 47.34], [-4.6, 7.99, 47.86], [-5.63, 2.24, 46.49], [-5.73, 6.55, 45.55], [-3.43, 7.5, 44.19], [-8.57, 6.8, 44.18], [-3.44, 1.46, 42.8], [-7.11, 8.38, 42.07], [-5.47, 4.61, 40.64], [-4.33, 8.04, 40.65], [-5.53, 2.12, 39.23], [-5.77, 6.52, 38.5], [-3.49, 7.46, 37.07], [-8.55, 6.86, 37.08], [-3.44, 1.46, 35.66], [-7.11, 8.38, 34.93], [-5.47, 4.61, 33.51], [-4.33, 8.04, 33.51], [-5.53, 2.12, 32.1], [-5.77, 6.52, 31.37], [-3.47, 7.31, 29.95], [-8.6, 6.87, 29.96], [-3.66, 1.37, 28.63], [-7.03, 8.23, 27.73], [-5.12, 3.77, 26.75], [-4.23, 8.29, 25.87], [-6.31, 2.11, 24.9], [-11.06, 2.98, 49.42], [-8.42, 7.47, 47.34], [-8.52, 2.34, 47.86], [-9.54, 5.07, 46.49], [-9.64, 0.89, 45.55], [-7.34, 1.84, 44.19], [-0.74, 1.14, 44.18], [-7.35, 4.29, 42.8], [-11.02, 2.72, 42.07], [-9.39, 7.44, 40.64], [-8.24, 2.38, 40.65], [-9.44, 4.95, 39.23], [-9.68, 0.86, 38.5], [-7.4, 1.8, 37.07], [-0.73, 1.2, 37.08], [-7.35, 4.29, 35.66], [-11.02, 2.72, 34.93], [-9.39, 7.44, 33.51], [-8.24, 2.38, 33.51], [-9.44, 4.95, 32.1], [-9.68, 0.86, 31.37], [-7.4, 1.72, 29.96], [-0.79, 1.18, 29.91], [-7.28, 4.22, 28.62], [-11.21, 3.0, 28.02], [-9.22, 7.0, 26.66], [-8.6, 2.25, 26.91], [-9.63, 4.74, 25.17]], "relaxed_positions_A": [[-0.75, 4.11, 6.58], [-0.75, 0.13, 6.58], [-3.59, 2.12, 7.04], [-5.92, 6.36, 7.23], [-2.77, 0.1, 7.44], [-2.77, 4.14, 7.44], [-11.67, 2.12, 7.53], [-2.29, 6.36, 7.65], [-4.6, 4.88, 8.6], [-4.6, 7.86, 8.6], [-1.86, 3.69, 9.31], [-1.86, 0.55, 9.31], [-5.1, 2.12, 9.99], [-3.07, 6.37, 10.07], [-5.84, 0.01, 10.39], [-5.84, 4.23, 10.39], [-2.85, 2.12, 10.75], [-0.72, 6.37, 10.69], [-4.06, 4.83, 11.6], [-4.06, 7.9, 11.6], [-1.13, 3.66, 12.28], [-1.13, 0.59, 12.28], [-3.7, 2.12, 13.09], [-5.77, 6.37, 13.15], [-2.93, 0.0, 13.46], [-2.93, 4.24, 13.46], [-0.09, 2.12, 13.76], [-2.17, 6.37, 13.82], [-4.74, 4.83, 14.63], [-4.74, 7.9, 14.63], [-1.81, 3.66, 15.32], [-1.81, 0.59, 15.32], [-5.1, 2.12, 16.13], [-3.03, 6.37, 16.19], [-5.87, 0.0, 16.49], [-5.87, 4.24, 16.49], [-2.84, 2.12, 16.8], [-0.76, 6.37, 16.86], [-4.06, 4.83, 17.67], [-4.06, 7.9, 17.67], [-1.13, 3.66, 18.35], [-1.13, 0.59, 18.35], [-3.53, 2.14, 19.18], [-5.78, 6.32, 19.23], [-2.87, -0.0, 19.58], [-2.87, 4.28, 19.51], [-0.1, 2.17, 19.83], [-2.1, 6.38, 19.98], [-4.68, 4.82, 20.71], [-4.65, 7.8, 20.72], [-1.76, 3.88, 21.49], [-1.73, 0.62, 21.45], [-4.86, 2.02, 22.01], [-2.99, 6.19, 22.31], [-5.66, 8.44, 22.47], [-5.75, 4.24, 22.53], [-2.82, 2.31, 22.82], [-0.69, 6.28, 23.46], [-3.75, 4.43, 23.44], [-4.04, 7.9, 23.89], [-6.62, 4.11, 6.58], [-6.62, 0.13, 6.58], [-9.45, 2.12, 7.04], [-0.05, 6.36, 7.23], [-8.63, 0.1, 7.44], [-8.63, 4.14, 7.44], [-5.81, 2.12, 7.53], [-8.16, 6.36, 7.65], [-10.47, 4.88, 8.6], [-10.47, 7.86, 8.6], [-7.73, 3.69, 9.31], [-7.73, 0.55, 9.31], [-10.96, 2.12, 9.99], [-8.94, 6.37, 10.07], [-11.71, 0.01, 10.39], [-11.7, 4.23, 10.39], [-8.71, 2.12, 10.75], [-6.59, 6.37, 10.69], [-9.93, 4.83, 11.6], [-9.93, 7.9, 11.6], [-6.99, 3.66, 12.28], [-6.99, 0.59, 12.28], [-9.56, 2.12, 13.09], [-11.64, 6.37, 13.15], [-8.8, 0.0, 13.46], [-8.8, 4.24, 13.46], [-5.96, 2.12, 13.76], [-8.04, 6.37, 13.82], [-10.61, 4.83, 14.63], [-10.61, 7.9, 14.63], [-7.68, 3.66, 15.32], [-7.68, 0.59, 15.32], [-10.97, 2.12, 16.13], [-8.89, 6.37, 16.19], [0.0, 0.0, 16.49], [0.0, 4.24, 16.49], [-8.71, 2.12, 16.8], [-6.63, 6.37, 16.86], [-9.93, 4.83, 17.67], [-9.93, 7.9, 17.67], [-6.99, 3.66, 18.35], [-6.99, 0.59, 18.35], [-9.51, 2.06, 19.4], [-11.61, 6.37, 19.13], [-8.77, 8.44, 19.54], [-8.8, 4.24, 19.77], [-5.87, 2.13, 19.74], [-8.03, 6.34, 19.94], [-11.04, 4.51, 20.26], [-10.58, 7.79, 20.85], [-7.24, 3.29, 21.2], [-7.62, 0.39, 21.49], [-11.17, 2.21, 22.31], [-8.62, 6.7, 22.49], [-11.64, 0.02, 22.64], [-11.46, 4.4, 22.36], [-8.82, 2.11, 22.61], [-6.4, 6.34, 22.79], [-9.3, 4.51, 22.1], [-9.68, 0.04, 23.59], [-3.23, 5.81, 49.49], [-0.59, 1.82, 47.41], [-0.69, 5.17, 47.93], [-1.71, 7.91, 46.55], [-1.81, 3.73, 45.62], [-11.25, 4.68, 44.25], [-4.65, 3.98, 44.25], [-11.26, 7.13, 42.86], [-3.19, 5.56, 42.13], [-1.56, 1.79, 40.71], [-0.41, 5.22, 40.71], [-1.61, 7.78, 39.29], [-1.86, 3.69, 38.57], [-11.31, 4.64, 37.14], [-4.64, 4.03, 37.15], [-11.26, 7.13, 35.73], [-3.19, 5.56, 35.0], [-1.56, 1.79, 33.57], [-0.41, 5.22, 33.58], [-1.61, 7.78, 32.16], [-1.86, 3.69, 31.43], [-11.34, 4.86, 30.15], [-4.54, 4.01, 30.04], [-11.36, 7.17, 28.52], [-3.21, 5.69, 27.37], [-2.04, 3.09, 27.1], [-0.55, 6.24, 25.6], [-1.32, 0.76, 25.44], [-7.14, 0.15, 49.49], [-4.5, 4.64, 47.41], [-4.6, 8.0, 47.93], [-5.62, 2.25, 46.55], [-5.72, 6.56, 45.62], [-3.42, 7.51, 44.25], [-8.56, 6.8, 44.25], [-3.43, 1.47, 42.86], [-7.1, 8.39, 42.13], [-5.47, 4.62, 40.71], [-4.32, 8.05, 40.71], [-5.52, 2.12, 39.29], [-5.77, 6.52, 38.57], [-3.49, 7.46, 37.14], [-8.55, 6.86, 37.15], [-3.43, 1.47, 35.73], [-7.1, 8.39, 35.0], [-5.47, 4.62, 33.57], [-4.32, 8.05, 33.58], [-5.52, 2.12, 32.16], [-5.77, 6.52, 31.43], [-3.48, 7.31, 29.99], [-8.63, 6.87, 29.99], [-3.67, 1.37, 28.67], [-7.01, 8.22, 27.8], [-5.13, 3.77, 26.81], [-4.22, 8.3, 25.87], [-6.31, 2.11, 24.93], [-11.05, 2.98, 49.49], [-8.41, 7.47, 47.41], [-8.51, 2.34, 47.93], [-9.53, 5.08, 46.55], [-9.63, 0.9, 45.62], [-7.33, 1.85, 44.25], [-0.74, 1.15, 44.25], [-7.35, 4.3, 42.86], [-11.01, 2.73, 42.13], [-9.38, 7.45, 40.71], [-8.23, 2.39, 40.71], [-9.44, 4.95, 39.29], [-9.68, 0.86, 38.57], [-7.4, 1.81, 37.14], [-0.72, 1.2, 37.15], [-7.35, 4.3, 35.73], [-11.01, 2.73, 35.0], [-9.38, 7.45, 33.57], [-8.23, 2.39, 33.58], [-9.44, 4.95, 32.16], [-9.68, 0.86, 31.43], [-7.39, 1.69, 30.02], [-0.84, 1.19, 29.94], [-7.27, 4.2, 28.71], [-11.18, 2.99, 28.12], [-9.21, 7.04, 26.69], [-8.58, 2.27, 26.93], [-9.62, 4.75, 25.23]], "largest_force_eV_per_A": 0.008}, "notes_on_the_results": {"warnings": ["The joined cell has rearranged, moving an atom of O in LaYO₃ by 1.8 Å and an atom of Te in AgYTe₂ by 1.6 Å, and another search could end elsewhere."]}, "run_times": ["structure search with the learned potential PET-MAD and D3 (204 atoms): 402 s on 16 vCPUs (AMD EPYC).", "r²SCAN+rVV10 potentials and edges of a bulk crystal in our DFT code, 2 runs (8 to 20 atoms): 6 to 8 s each on 16 vCPUs (AMD EPYC).", "HSE06 band edges of a bulk crystal in our DFT code (20 atoms): 29 s on 60 vCPUs (AMD EPYC).", "HSE06 band edges of a bulk crystal in our DFT code (8 atoms): 19 s on 16 vCPUs (AMD EPYC).", "r²SCAN+rVV10 relaxation of a slab in our DFT code, 3 runs (84 to 204 atoms): 150 to 1,828 s each on 16 vCPUs (Intel Xeon).", "r²SCAN+rVV10 single point of a slab in our DFT code, 3 runs (84 to 204 atoms): 115 to 879 s each on 16 vCPUs (Intel Xeon)."]}